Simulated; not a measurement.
{"film": "amorphous In–Ga oxide (In:Ga = 1:1)", "defect": "an oxygen vacancy", "series": "Oxygen vacancies in amorphous In–Ga oxide (In:Ga = 1:1), from site to site", "method": "Plane-wave PAW DFT in our DFT code, at the one k-point (¼, ¼, ¼) and at the film's own fixed lattice. r²SCAN found the structures, with the middle of a smooth cutoff at 330 eV in the searches and then at 540 eV. HSE06, DD-PBE0 and HISS are single points at those structures, at 510 eV. DD-PBE0 has 1/ε∞ = 0.275 of exact exchange, by the film's calculated ε∞, and HISS is a double range-separated hybrid. An even number of electrons was relaxed without spin, and then tested for a lower magnetic state in r²SCAN, but in the hybrids only at saddles with a narrow gap. \"HSE06, relaxed\" is no single point, but has each structure converged again in HSE06. At each charge DFT relaxed starting structures about the site, and for a full shell that stayed there a learned potential proposed more. The lowest form at the site was taken, which needn't be the lowest in the cell. Where hops were searched, it then settled, step by step, into any lower minimum that it reaches with its electrons kept, either over less than 0.2 eV or, if that minimum is no hop away, by a way no higher than its lowest hop. Values are for the settled form unless they say otherwise. A vacancy lies at that O site of the perfect film which is left over when all O are matched to those by the least movement, so it can move while trapped electrons stay on some of the same metals. An ionised one often settles at another site, and its main level then includes that move. Annealing, which wasn't done, would let an ionised one find lower sites and the glass close up further about it, and so raise its levels. A hop moves an O or H by over 1.5 Å to another site, or changes what an H is bonded to. It keeps any trapped electrons at every minimum and saddle on its way, and in r²SCAN has a barrier back of at least 0.15 eV. Its barrier is r²SCAN's highest saddle over the start, with no zero-point energy or correction for images. Where it has several, those within 0.1 eV of that one were tested too, and some lower ones, as where its prefactor is large. Its rate adds the waiting time over any of them that lengthens the wait by a quarter or more in some method. An untested one may still be the slowest. A rate is along that one way, and counts no time in any minimum but the start. A hop's end may fall further. A single hop may be undone, so these aren't the activation energies of diffusion. Climbing-image nudged elastic bands (NEBs) ran towards the likeliest neighbouring minima. A saddle was sought at each hump, and any that converged was relaxed down both sides, until saddles, or NEBs with no hump, joined the two ends, or a few rounds had run. The lowest hops found are given, with each sort of end in turn. Rates are from harmonic transition-state theory with quantum modes and no thermal expansion, times Skodje and Truhlar's tunnelling factor for a parabolic barrier. A prefactor is one saddle's rate divided by exp(−barrier/kT), so it includes the zero-point energy, which the barrier leaves out. Every method's rate has r²SCAN's prefactor, in which any other mode within 15 cm⁻¹ of zero counts as 15. The modes are the whole cell's, at the lower cutoff. Structures and charges are r²SCAN's. In, Ga and Zn count as bonded to O within 2.65, 2.35 and 2.5 Å, and to H within 2.45, 2.2 and 2.25. A bond to O is broken or made if it passes that by 0.15 Å on both sides. Coordinates are in Å from the O, the vacant site, the H or the middle of two H.", "film's_making": "The film is modelled by 8 cubic, periodic and stoichiometric cells of 180 atoms, with no surface and no hydrogen of their own. A learned potential cooled each from a melt, at 10 K/ps from 1,900 to 700 K, at no pressure. r²SCAN relaxed the cells to zero pressure, though a cube keeps a shear stress of about 1 GPa, and aged them: it put a vacancy (neutral, and +2) or a proton at each O, or a hydride beside each metal atom, relaxed, undid that and relaxed again, and kept any form that was over 0.04 eV lower with no O–O or metal–metal bond. A wider search can still find lower ones. A sputtered or ALD film isn't made so, and its structure may differ.", "known_errors": "At 34 sites r²SCAN's search was repeated with twice the effort and another seed. Of their 50 lowest barriers, 37 stayed within 0.05 eV. The rest moved by a median of 24%, and three several-fold, mostly as the defect began in another form. At the full cutoff and with opposite finite differences, 12 hops' r²SCAN prefactors moved by 0.08 of a decade (root mean square; 20%), but the harmonic approximation itself wasn't tested. Converged again in cells eight times as large, in r²SCAN at the lower cutoff, 61 barriers moved by 0.10 eV (root mean square; 12% of their mean), and most where the defect rearranges the film widely. Nine more had saddles whose filled level lay over r²SCAN's conduction edge or within 0.3 eV of it, and at least four of those ionised. Even with their electrons kept at the defect, the nine fell by 25% on average (17% in HSE06 at those structures), and two by over 75%. At the same structures, 31 r²SCAN barriers differed in VASP by 0.05 eV (root mean square; 6%). Against the RPA at the same structures, 36 barriers of defects with H were on average 12% lower in r²SCAN, and 7 to 8% in HSE06 and DD-PBE0, while HISS's scattered by 12%. For 24 of bare vacancies, the root mean square difference was 5% in HSE06 and DD-PBE0, 10% in r²SCAN and 14% in HISS. ", "lab_check": "We found no measured barrier or rate that is known to be this defect's, so these values are unchecked. Models of films' anneals and transistors' drift that were built on like calculations have missed their tests against measurements.", "cell": {"atoms": "In36 Ga36 O108", "side_Å": 13.21, "film's_density_g/cm³": 6.02}, "site": "cell 5, site 135 (In3Ga), an O that was chosen at random, apart from its cell's others", "charges": [{"charge": "+2", "start": {"vacant_O_site_in_the_perfect_film,_which_isn't_the_chosen_one": {"its_metals_(and_how_many_O_each_has)": "In at 2.12 Å (6 O), In at 2.12 Å (6 O), In at 2.15 Å (5 O), In at 2.21 Å (6 O)", "Bader_charge_e": -1.25, "electron's_potential_energy_over_the_mean_at_O_eV": -0.19}}, "search": "21 relaxations at neighbouring places, 27 NEBs and 27 saddles", "hops": [{"hop": "the vacancy moves", "saddles_on_the_way": 2, "at_the_highest": "a rearrangement on the way", "film's_change": {"furthest_move": "O by 1.93 Å", "move_over_0.5_Å": "5 O", "bonds_broken": "4 In–O and 1 Ga–O", "bonds_made": "5 In–O and 2 Ga–O"}, "saddle": {"its_unstable_mode_moves_most": "O", "moving_O's_metals": "In at 2.09 Å (5 O), In at 2.10 Å (6 O), In at 2.17 Å (5 O)", "atoms_within_3.5_Å_of_the_moving_O_xyz": "O 0.00 0.00 0.00; In -0.91 1.52 1.11; In 0.77 -0.84 -1.76; In 1.06 -1.13 1.52; O 0.17 0.40 2.58; O 0.44 -2.68 0.05; In -1.76 -2.17 -0.27; O 2.71 -0.28 -0.85; O -0.96 1.24 -2.41; In 2.41 1.63 0.23; O 0.89 2.77 -0.63; O -2.33 -1.38 1.53; O -1.07 -1.87 -2.25; Ga -2.65 0.50 -2.20", "imaginary_wavenumber_cm⁻¹": 95}, "end": {"metals_about_the_emptied_site": "In2Ga"}, "end_over_the_start_eV": {"r²SCAN": 0.51, "HSE06": 0.65, "DD-PBE0": 0.68, "HISS": 0.85}, "barrier_eV": {"r²SCAN": 0.68, "HSE06": 0.83, "DD-PBE0": 0.87, "HISS": 1.06, "HSE06, relaxed": 0.79}, "barrier's_range_across_methods": {"eV": 0.38, "percent_of_their_mean": 45}, "zero-point_change_eV": -0.07, "rates": {"100 °C": {"prefactor_THz": 450.0, "log10_of_the_rate_per_second": {"r²SCAN": 5.4, "HSE06": 3.4, "DD-PBE0": 2.9, "HISS": 0.3, "HSE06, relaxed": 4.0}, "range_in_decades": 5.1}, "250 °C": {"prefactor_THz": 350.0, "log10_of_the_rate_per_second": {"r²SCAN": 8.0, "HSE06": 6.5, "DD-PBE0": 6.2, "HISS": 4.3, "HSE06, relaxed": 7.0}, "range_in_decades": 3.7}, "400 °C": {"prefactor_THz": 320.0, "log10_of_the_rate_per_second": {"r²SCAN": 9.4, "HSE06": 8.3, "DD-PBE0": 8.0, "HISS": 6.5, "HSE06, relaxed": 8.6}, "range_in_decades": 2.8}}, "notes": ["At the end, relaxing in HSE06 led to another structure, with a move of 0.8 Å, so that has no value."]}, {"hop": "the vacancy moves", "saddles_on_the_way": 2, "at_the_highest": "a rearrangement on the way", "film's_change": {"furthest_move": "O by 1.57 Å", "move_over_0.5_Å": "10 O, 1 Ga and 1 In", "bonds_broken": "6 In–O and 4 Ga–O", "bonds_made": "5 In–O and 5 Ga–O"}, "saddle": {"its_unstable_mode_moves_most": "O", "moving_O's_metals": "In at 2.00 Å (6 O), In at 2.06 Å (6 O), In at 2.08 Å (5 O)", "atoms_within_3.5_Å_of_the_moving_O_xyz": "O 0.00 0.00 0.00; In -0.96 -0.76 -1.58; In 1.24 1.51 0.66; In -0.02 -1.26 1.65; O 1.92 -0.52 1.77; O -2.81 -0.11 -0.14; O -0.22 2.87 -0.26; O -1.32 0.04 2.59; O -0.97 -2.82 0.43; In -2.41 1.30 1.33; O 0.14 -0.14 -3.24; O -2.10 1.21 -2.23; O 2.15 2.18 -1.22", "imaginary_wavenumber_cm⁻¹": 62}, "end": {"metals_about_the_emptied_site": "In3Ga"}, "end_over_the_start_eV": {"r²SCAN": 0.7, "HSE06": 0.78, "DD-PBE0": 0.79, "HISS": 0.92}, "barrier_eV": {"r²SCAN": 0.85, "HSE06": 0.81, "DD-PBE0": 0.79, "HSE06, relaxed": 0.8}, "barrier's_range_across_methods": {"eV": 0.1, "percent_of_their_mean": 13}, "zero-point_change_eV": 0.03, "rates": {"100 °C": {"prefactor_THz": 3.6, "log10_of_the_rate_per_second": {"r²SCAN": 1.0, "HSE06": 1.7, "DD-PBE0": 1.9, "HISS": 2.4, "HSE06, relaxed": 1.8}, "range_in_decades": 1.4}, "250 °C": {"prefactor_THz": 4.5, "log10_of_the_rate_per_second": {"r²SCAN": 4.4, "HSE06": 4.9, "DD-PBE0": 5.0, "HISS": 5.4, "HSE06, relaxed": 5.0}, "range_in_decades": 1.0}, "400 °C": {"prefactor_THz": 4.9, "log10_of_the_rate_per_second": {"r²SCAN": 6.3, "HSE06": 6.7, "DD-PBE0": 6.8, "HISS": 7.1, "HSE06, relaxed": 6.7}, "range_in_decades": 0.8}}, "notes": ["At the end, relaxing in HSE06 led to another structure, with a move of 0.6 Å, so that has no value.", "In HSE06, DD-PBE0 and HISS there is little or no barrier back, so the end wouldn't last."]}, {"hop": "the vacancy moves", "saddles_on_the_way": 1, "film's_change": {"furthest_move": "O by 1.81 Å", "move_over_0.5_Å": "4 O", "bonds_broken": "4 In–O and 1 Ga–O", "bonds_made": "4 In–O and 1 Ga–O"}, "saddle": {"its_unstable_mode_moves_most": "O", "moving_O's_metals": "In at 2.03 Å (5 O), In at 2.12 Å (6 O), In at 2.21 Å (6 O)", "atoms_within_3.5_Å_of_the_moving_O_xyz": "O 0.00 0.00 0.00; In 1.86 0.50 0.63; In -1.69 0.29 1.25; In 0.04 -1.80 -1.27; O -2.42 -1.07 -0.14; O 2.23 -1.43 -0.54; O -1.58 0.24 -2.36; O -0.54 -0.85 2.69; Ga -1.32 1.94 -1.66; In 0.72 -2.21 1.93; O 2.51 1.44 -1.14; O 1.34 1.26 2.57; O -2.48 1.99 -0.12; O 0.82 -1.16 -3.12; O 0.04 -3.46 0.38", "imaginary_wavenumber_cm⁻¹": 87}, "end": {"metals_about_the_emptied_site": "InGa2"}, "end_over_the_start_eV": {"r²SCAN": 0.89, "HSE06": 0.89, "DD-PBE0": 0.89, "HISS": 0.87, "HSE06, relaxed": 0.87}, "barrier_eV": {"r²SCAN": 1.08, "HSE06": 1.12, "DD-PBE0": 1.12, "HISS": 1.16, "HSE06, relaxed": 1.11}, "barrier's_range_across_methods": {"eV": 0.08, "percent_of_their_mean": 7}, "zero-point_change_eV": -0.01, "rates": {"100 °C": {"prefactor_THz": 190.0, "log10_of_the_rate_per_second": {"r²SCAN": -0.3, "HSE06": -0.8, "DD-PBE0": -0.9, "HISS": -1.3, "HSE06, relaxed": -0.7}, "range_in_decades": 1.0}, "250 °C": {"prefactor_THz": 210.0, "log10_of_the_rate_per_second": {"r²SCAN": 3.9, "HSE06": 3.6, "DD-PBE0": 3.5, "HISS": 3.2, "HSE06, relaxed": 3.6}, "range_in_decades": 0.7}, "400 °C": {"prefactor_THz": 220.0, "log10_of_the_rate_per_second": {"r²SCAN": 6.3, "HSE06": 6.0, "DD-PBE0": 5.9, "HISS": 5.7, "HSE06, relaxed": 6.0}, "range_in_decades": 0.6}}}]}, {"charge": "0", "start": {"vacant_O_site_in_the_perfect_film": {"its_metals_(and_how_many_O_each_has)": "Ga at 1.87 Å (4 O), In at 2.22 Å (6 O), In at 2.23 Å (5 O), In at 2.45 Å (6 O)", "Bader_charge_e": -1.33, "electron's_potential_energy_over_the_mean_at_O_eV": 0.19}, "trapped_electrons": {"of_the_highest_filled_level": "Ga with 3 O has 25% (and gains 0.78 e), In with 5 O has 10% (and gains 0.28 e)", "closest_of_those_metals": "Ga–In at 3.06 Å, against 3.60 in the perfect film"}}, "search": "13 relaxations at neighbouring places, 11 NEBs and 15 saddles", "ionising": "It can give electrons to the conduction band. In r²SCAN the lowest such way found has its top 0.04 eV over the start. That is only an upper bound, and has no rate, since the band lies well over its true edge at this k-point.", "hops": "None with a converged saddle and its electrons trapped all the way was found within about 3.5 eV, which doesn't show that there is none."}], "note_on_the_runs": "A run of rough relaxations has up to four, with the time of all and the steps of the longest.", "run_times": ["rough r²SCAN relaxations of a search, in our DFT code, 11 runs (179 atoms): 86 to 562 s each on 8 vCPUs (AMD EPYC).", "rough r²SCAN bands, with their saddles and descents, in our DFT code, 38 runs (179 atoms): 169 to 2,842 s each on 8 vCPUs (AMD EPYC, Intel Xeon).", "r²SCAN saddle search and single point, in our DFT code, 4 runs (179 atoms): 283 to 437 s each on 8 vCPUs (AMD EPYC).", "single points in HSE06, DD-PBE0, HISS, with the search for lower states, in our DFT code, 6 runs (179 atoms): 37 to 48 s each on one H200.", "HSE06 saddle search and single point, in our DFT code (179 atoms): 79 s on one H100.", "r²SCAN relaxation and single point, in our DFT code, 3 runs (179 atoms): 328 to 364 s each on 8 vCPUs (AMD EPYC).", "HSE06 relaxation and single point, in our DFT code, 3 runs (179 atoms): 22 to 26 s each on one H200.", "the whole cell's rough r²SCAN force constants, by finite differences, in our DFT code, 3 runs (179 atoms): 174 to 220 s each on one H200.", "the whole cell's rough r²SCAN force constants, by finite differences, in our DFT code (179 atoms): 191 s on one H100.", "HSE06 saddle search and single point, in our DFT code, 2 runs (179 atoms): 34 to 49 s each on one H200."]}